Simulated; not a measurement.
{"series": "Reactions with HCl in the gas: protolysis, by its H–Cl, at a precursor's hfac", "what_changes": "the precursor, which may be a fragment of one or the product of its earlier exchanges, and may never have been made", "about": "These values are gathered from the members' own records, and the series may have further members that aren't given here. A pair of members is compared in the methods that have both. The methods disagree on it if two put it in opposite orders, each by more than any stated margin, and it's otherwise too close to tell if one is within that margin. Signs are counted likewise. A percentage is null where the mean size is within the margin. Agreement between methods doesn't show that they're right.", "quantities": [{"quantity": "the reaction's enthalpy at 298 K, in kJ/mol", "methods_and_checks": ["Single points in def2-TZVPD in PySCF, on ωB97X-D3(BJ) structures (or in a few cases ωB97X-V's) that the learned potential OrbMol-v2 proposed, with harmonic thermal terms. Each is one reaction of free molecules in the gas, which was listed by rule, and the pair may react faster in another way. Against measurements on small molecules, ωB97M-V missed three of our five marks. Its reaction enthalpies are off by 7 kJ/mol on average (8%) in 27 cases with no transition metal, which passed, and by 20 (24%) in 14 with one, which missed. Its 16 rates of abstraction are off threefold on average, which passed. Its 12 other rates are off twentyfold, and their changes between like cases by 106%, which missed. The worst are its only two of transition metals: Ti(NMe2)4 with NH3 is ten million times too slow, for no known reason, and Fe(CO)4 with H2, which changes spin, 20,000 times too fast. Its 20 activation energies are off by 7 kJ/mol (42%), which missed. In that order CCSD(T), which lacks that Ti case, is off by 6%, 16%, elevenfold, eightfold and 21%. Four more cases have no calculated rate. Nearly all the rates are of silanes and germanes, and none is of Mo, W, Ru, Rh or Ir, nor of an exchange between centres, a silylation, an addition to an oxo or a transfer of O."], "members": [{"member": "Cu(hfac)(cod) + HCl → Cu(cod)Cl + Hhfac (cod is 1,5-cyclooctadiene, C8H12) (hfac is hexafluoroacetylacetonate, C5HO2F6)", "ωB97M-V": 21.2, "PW6B95-D3(BJ)": 20.0, "PBE0-D3(BJ)": 16.8, "r²SCAN-D4": 33.0}, {"member": "Cu(hfac)(vtms) + HCl → Cu(vtms)Cl + Hhfac (vtms is vinyltrimethylsilane, SiC5H12) (hfac is hexafluoroacetylacetonate, C5HO2F6)", "ωB97M-V": 16.7, "PW6B95-D3(BJ)": 16.0, "PBE0-D3(BJ)": 13.9, "r²SCAN-D4": 30.1}, {"member": "Ir(hfac)(CO)2 + HCl → IrCl(CO)2 + Hhfac (hfac is hexafluoroacetylacetonate, C5HO2F6)", "ωB97M-V": 90.3, "PW6B95-D3(BJ)": 85.1, "PBE0-D3(BJ)": 79.4, "r²SCAN-D4": 85.1}, {"member": "Rh(hfac)(CO)2 + HCl → RhCl(CO)2 + Hhfac (hfac is hexafluoroacetylacetonate, C5HO2F6)", "ωB97M-V": 85.8, "PW6B95-D3(BJ)": 81.8, "PBE0-D3(BJ)": 76.3, "r²SCAN-D4": 86.4}], "agreement": {"margin": 4.0, "all methods": {"on_each_member's_sign": {"agree": 4, "disagree": 0}, "on_each_pair's_order": {"agree": 4, "disagree": 0, "too_close_to_tell": 2}}, "PW6B95-D3(BJ) against ωB97M-V": {"on_each_member's_sign": {"agree": 4, "disagree": 0}, "on_each_pair's_order": {"agree": 4, "disagree": 0, "too_close_to_tell": 2}, "mean_difference": -2.78, "mean_absolute_difference_as_percent_of_the_mean_size": 5.2, "mean_absolute_difference_in_changes_between_members_as_percent_of_their_mean_size": 5.7}, "PBE0-D3(BJ) against ωB97M-V": {"on_each_member's_sign": {"agree": 4, "disagree": 0}, "on_each_pair's_order": {"agree": 4, "disagree": 0, "too_close_to_tell": 2}, "mean_difference": -6.9, "mean_absolute_difference_as_percent_of_the_mean_size": 12.9, "mean_absolute_difference_in_changes_between_members_as_percent_of_their_mean_size": 10.3}, "r²SCAN-D4 against ωB97M-V": {"on_each_member's_sign": {"agree": 4, "disagree": 0}, "on_each_pair's_order": {"agree": 4, "disagree": 0, "too_close_to_tell": 2}, "mean_difference": 5.15, "mean_absolute_difference_as_percent_of_the_mean_size": 14.5, "mean_absolute_difference_in_changes_between_members_as_percent_of_their_mean_size": 23.5}}}, {"quantity": "the enthalpy of the fastest path's highest saddle over the free reactants at 298 K, in kJ/mol", "methods_and_checks": ["Single points in def2-TZVPD in PySCF, on ωB97X-D3(BJ) structures (or in a few cases ωB97X-V's) that the learned potential OrbMol-v2 proposed, with harmonic thermal terms. Each is one reaction of free molecules in the gas, which was listed by rule, and the pair may react faster in another way. Against measurements on small molecules, ωB97M-V missed three of our five marks. Its reaction enthalpies are off by 7 kJ/mol on average (8%) in 27 cases with no transition metal, which passed, and by 20 (24%) in 14 with one, which missed. Its 16 rates of abstraction are off threefold on average, which passed. Its 12 other rates are off twentyfold, and their changes between like cases by 106%, which missed. The worst are its only two of transition metals: Ti(NMe2)4 with NH3 is ten million times too slow, for no known reason, and Fe(CO)4 with H2, which changes spin, 20,000 times too fast. Its 20 activation energies are off by 7 kJ/mol (42%), which missed. In that order CCSD(T), which lacks that Ti case, is off by 6%, 16%, elevenfold, eightfold and 21%. Four more cases have no calculated rate. Nearly all the rates are of silanes and germanes, and none is of Mo, W, Ru, Rh or Ir, nor of an exchange between centres, a silylation, an addition to an oxo or a transfer of O."], "members": [{"member": "Cu(hfac)(vtms) + HCl → Cu(vtms)Cl + Hhfac (vtms is vinyltrimethylsilane, SiC5H12) (hfac is hexafluoroacetylacetonate, C5HO2F6)", "ωB97M-V": 0.8, "PW6B95-D3(BJ)": 0.2, "PBE0-D3(BJ)": -5.9, "r²SCAN-D4": -1.9}, {"member": "Ir(hfac)(CO)2 + HCl → IrCl(CO)2 + Hhfac (hfac is hexafluoroacetylacetonate, C5HO2F6)", "ωB97M-V": 73.1, "PW6B95-D3(BJ)": 77.0, "PBE0-D3(BJ)": 73.8, "r²SCAN-D4": 73.2}, {"member": "Rh(hfac)(CO)2 + HCl → RhCl(CO)2 + Hhfac (hfac is hexafluoroacetylacetonate, C5HO2F6)", "ωB97M-V": 53.8, "PW6B95-D3(BJ)": 55.8, "PBE0-D3(BJ)": 52.1, "r²SCAN-D4": 51.3}], "agreement": {"margin": 4.0, "all methods": {"on_each_member's_sign": {"agree": 2, "disagree": 0, "too_close_to_tell": 1}, "on_each_pair's_order": {"agree": 3, "disagree": 0}}, "PW6B95-D3(BJ) against ωB97M-V": {"on_each_member's_sign": {"agree": 2, "disagree": 0, "too_close_to_tell": 1}, "on_each_pair's_order": {"agree": 3, "disagree": 0}, "mean_difference": 1.77, "mean_absolute_difference_as_percent_of_the_mean_size": 5.1, "mean_absolute_difference_in_changes_between_members_as_percent_of_their_mean_size": 6.2}, "PBE0-D3(BJ) against ωB97M-V": {"on_each_member's_sign": {"agree": 2, "disagree": 0, "too_close_to_tell": 1}, "on_each_pair's_order": {"agree": 3, "disagree": 0}, "mean_difference": -2.57, "mean_absolute_difference_as_percent_of_the_mean_size": 7.1, "mean_absolute_difference_in_changes_between_members_as_percent_of_their_mean_size": 10.2}, "r²SCAN-D4 against ωB97M-V": {"on_each_member's_sign": {"agree": 2, "disagree": 0, "too_close_to_tell": 1}, "on_each_pair's_order": {"agree": 3, "disagree": 0}, "mean_difference": -1.7, "mean_absolute_difference_as_percent_of_the_mean_size": 4.2, "mean_absolute_difference_in_changes_between_members_as_percent_of_their_mean_size": 3.9}}}]}